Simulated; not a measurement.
{"film": "amorphous InGaZnO₄ (cooled at 3 K/ps)", "defect": "an added N₂ molecule", "series": "N₂ molecules in amorphous InGaZnO₄ (cooled at 3 K/ps), from site to site", "method": "Plane-wave PAW DFT in our DFT code, at the one k-point (¼, ¼, ¼) and at the film's own fixed lattice. r²SCAN found the structures, with the middle of a smooth cutoff at 330 eV in the searches and then at 540 eV. HSE06, DD-PBE0 and HISS are single points at those structures, at 510 eV. DD-PBE0 has 1/ε∞ = 0.275 of exact exchange, by the film's calculated ε∞, and HISS is a double range-separated hybrid. An even number of electrons was relaxed without spin, and then tested for a lower magnetic state in r²SCAN, but not in the hybrids. \"HSE06, relaxed\" is no single point, but has each structure converged again in HSE06. At each charge DFT relaxed starting structures about the site. Where a first round of those gave a form of the wanted sort, with an even number of electrons, a learned potential proposed more. The lowest form of that sort was taken, which needn't be the lowest in the cell. Where hops were searched, it then settled, step by step, into any lower minimum that it reaches with its charge kept, either over less than 0.2 eV or, if that minimum is no hop away, by a way no higher than its lowest hop. The film wasn't annealed about it. Only whole, neutral N₂ was searched. The first starts lay within about 3.5 Å of the chosen O, and were followed wherever they relaxed to. No dispersion correction was added, which would lower a molecule's energy in the film. Its turning and rattling are treated as harmonic vibrations, which is crude in a wide void. A hop moves the defect by over 1.5 Å, or changes which anions are bonded to each other. It keeps its charge all the way, and in r²SCAN has a barrier back of at least 0.15 eV. Ways on which the charge leaves for a band weren't aimed at, and don't count. A hop may only cross the void that it's in, and leaving that can take several times as much, so the lowest doesn't show how mobile it is. It starts beside its cell's widest void, so the barriers to leaving that are probably higher than those between narrower places. A hop's barrier is r²SCAN's highest saddle over the start, with no zero-point energy or correction for images. Where it has several, those within 0.1 eV of that one were tested too, and some lower ones, as where its prefactor is large. Its rate adds the waiting time over any of them that lengthens the wait by a quarter or more in some method. An untested one may still be the slowest. A rate is along that one way, and counts no time in any minimum but the start. A hop's end may fall further. A single hop may be undone, so these aren't the activation energies of diffusion. Climbing-image nudged elastic bands (NEBs) ran towards the likeliest neighbouring minima. A saddle was sought at each hump, and any that converged was relaxed down both sides, until saddles, or NEBs with no hump, joined the two ends, or a few rounds had run. The lowest hops found are given, with each sort of end in turn. Rates are from harmonic transition-state theory with quantum modes and no thermal expansion, times Skodje and Truhlar's tunnelling factor for a parabolic barrier. A prefactor is one saddle's rate divided by exp(−barrier/kT), so it includes the zero-point energy, which the barrier leaves out. Every method's rate has r²SCAN's prefactor, in which any other mode within 15 cm⁻¹ of zero counts as 15. The modes are the whole cell's, at the lower cutoff. Structures and charges are r²SCAN's. A way that was still unjoined after a few rounds of NEBs was dropped, unless those put it under every joined hop, in which case more were run. In, Ga and Zn count as bonded to O, F or N within 2.65, 2.35 and 2.5 Å, and to Cl within 0.35 more. Two anions are bonded within 2.1 Å, or 2.3 with Cl. A metal's count of O leaves out an added O₂. Its bond to O is broken or made if it passes that length by 0.15 Å on both sides.", "film's_making": "The film is modelled by 8 cubic, periodic and stoichiometric cells of 168 atoms, with no surface and no hydrogen of their own. A learned potential cooled each from a melt, at 3 K/ps from 1,900 to 700 K, at no pressure. r²SCAN relaxed the cells to zero pressure, though a cube keeps a shear stress of about 1 GPa, and aged them: it put a vacancy (neutral, and +2) or a proton at each O, or a hydride beside each metal atom, relaxed, undid that and relaxed again, and kept any form that was over 0.04 eV lower with no O–O or metal–metal bond. A wider search can still find lower ones. A sputtered or ALD film isn't made so, and its structure may differ.", "known_errors": "At 14 sites of seven such defects in two compositions, r²SCAN's search was repeated with about twice the starts and paths. Two, of F and Cl in an O's place, found lower starts and hadn't ended. Of the others' 14 lowest barriers, eight stayed within 0.05 eV, and six fell, by 3 to 23%, so a lower hop is often missed. Converged again in cells four times as large, in r²SCAN at the lower cutoff, 13 barriers moved by 0.06 eV (root mean square; 4% of their mean), and one of them by about 20%. Another, which moves 26 atoms, didn't converge there. At the same structures, 94 r²SCAN barriers, none of them O₂'s, differed in VASP by 0.05 eV (root mean square; 4% of their mean), and the oxide ion's by 9%. Against the RPA at the same structures, 131 barriers of F, Cl, N₂ and the oxide ion differed by 8% in r²SCAN, 4% in HSE06, 5% in DD-PBE0 and 14% in HISS (root mean squares, over their mean of 1.3 eV). These defects' prefactors weren't tested, and nor was the harmonic approximation.", "lab_check": "We know of no measured barrier or rate that is surely this defect's, so these values are unchecked.", "cell": {"atoms": "In24 Ga24 Zn24 O96", "side_Å": 12.76, "film's_density_g/cm³": 5.88}, "site": "cell 4, site 124, an O that was chosen beside its cell's widest void", "charges": [{"charge": "0", "start": {"it_is": "an N₂ molecule", "bonds": ["N–N at 1.096 Å"], "its_anions": [{"atom": "N", "its_metals_(and_how_many_O_each_has)": "none", "Bader_charge_e": -0.02}, {"atom": "N", "its_metals_(and_how_many_O_each_has)": "none", "Bader_charge_e": -0.07}]}, "search": "12 relaxations at neighbouring places, 10 NEBs and 8 saddles, some of which may be the same", "hops": [{"hop": "N₂ moves to another place", "its_move_Å": 3.83, "saddles_on_the_way": 1, "film's_change": {"furthest_move": "N by 3.98 Å", "move_over_0.5_Å": "2 N, 2 Zn and 2 O", "bonds_broken": "3 Zn–O", "bonds_made": "1 Zn–O"}, "saddle": {"its_unstable_mode_moves_most": "N", "bonds": ["N–N at 1.102 Å"], "its_anions": [{"atom": "N", "its_metals_(and_how_many_O_each_has)": "Zn at 2.41 Å (4 O)", "Bader_charge_e": -0.04}, {"atom": "N", "its_metals_(and_how_many_O_each_has)": "Zn at 2.19 Å (4 O)", "Bader_charge_e": -0.09}], "atoms_within_3.5_Å_of_the_moving_N_xyz": "N 0.00 0.00 0.00; N -0.21 0.27 1.05; Zn 0.45 -2.15 0.00; O -1.47 -1.96 0.63; O 2.27 -1.04 -0.43; Zn -2.52 -0.36 0.78; O 0.90 1.23 -2.21; O -0.03 2.60 0.89; Zn 0.31 2.57 -1.07; O -2.62 1.42 -0.09; Zn 2.55 0.56 -1.60; O 1.78 0.60 2.68; In 3.16 0.09 1.22; Ga 0.81 2.17 2.47", "imaginary_wavenumber_cm⁻¹": 55}, "end": {"it_is": "an N₂ molecule", "bonds": ["N–N at 1.096 Å"], "its_anions": [{"atom": "N", "its_metals_(and_how_many_O_each_has)": "Zn at 2.33 Å (4 O)", "Bader_charge_e": -0.09}, {"atom": "N", "its_metals_(and_how_many_O_each_has)": "none", "Bader_charge_e": -0.02}]}, "end_over_the_start_eV": {"r²SCAN": 2.01, "HSE06": 2.0, "DD-PBE0": 2.0, "HISS": 1.97, "HSE06, relaxed": 2.0}, "barrier_eV": {"r²SCAN": 2.19, "HSE06": 2.27, "DD-PBE0": 2.28, "HISS": 2.36, "HSE06, relaxed": 2.26}, "barrier's_range_across_methods": {"eV": 0.17, "percent_of_their_mean": 8}, "zero-point_change_eV": 0.01, "rates": {"100 °C": {"prefactor_THz": 3.4, "log10_of_the_rate_per_second": {"r²SCAN": -17.0, "HSE06": -18.2, "DD-PBE0": -18.3, "HISS": -19.3, "HSE06, relaxed": -17.9}, "range_in_decades": 2.3}, "250 °C": {"prefactor_THz": 3.4, "log10_of_the_rate_per_second": {"r²SCAN": -8.5, "HSE06": -9.4, "DD-PBE0": -9.4, "HISS": -10.2, "HSE06, relaxed": -9.2}, "range_in_decades": 1.7}, "400 °C": {"prefactor_THz": 3.4, "log10_of_the_rate_per_second": {"r²SCAN": -3.8, "HSE06": -4.5, "DD-PBE0": -4.5, "HISS": -5.1, "HSE06, relaxed": -4.4}, "range_in_decades": 1.3}}}], "barriers_of_the_other_hops_that_were_found,_in_r²SCAN_at_the_lower_cutoff_eV": [2.42, 3.35]}], "note_on_the_runs": "A run of rough relaxations has up to four, with the time of all and the steps of the longest.", "run_times": ["rough r²SCAN relaxations of a search, in our DFT code, 3 runs (170 atoms): 764 to 1,358 s each on 4 vCPUs (AMD EPYC, Intel Xeon).", "rough r²SCAN bands, with their saddles and descents, in our DFT code, 10 runs (170 atoms): 399 to 4,151 s each on 4 vCPUs (AMD EPYC, AMD EPYC 9755, Intel Xeon).", "r²SCAN saddle search and single point, in our DFT code (170 atoms): 254 s on 8 vCPUs (AMD EPYC).", "single points in HSE06, DD-PBE0, HISS, with the search for lower states, in our DFT code, 2 runs (170 atoms): 39 to 42 s each on one H100.", "HSE06 saddle search and single point, in our DFT code (170 atoms): 54 s on one H100.", "r²SCAN relaxation and single point, in our DFT code (170 atoms): 185 s on 8 vCPUs (AMD EPYC).", "HSE06 relaxation and single point, in our DFT code (170 atoms): 32 s on one H100.", "the whole cell's rough r²SCAN force constants, by finite differences, in our DFT code, 2 runs (170 atoms): 196 to 244 s each on one H100."]}